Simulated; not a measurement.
{"formula": "GeIr2Se5", "space_group": "P2/m", "property": "orbital make-up of the electronic states", "method": {"name": "r²SCAN+rVV10, with Löwdin's projections of the states", "program": "our DFT code", "known_error": "In our tests on 61 crystals, our DFT code and VASP agreed within 0.05 eV on a centre and 1 point on a share nine times in ten, but another choice of orbitals often changes a share by 10 to 60% of itself, and typically moves a centre by 0.1 eV, or by 0.3 for an early metal's d and 0.7 for a metal's p."}, "notes": ["Our DFT code projects the states on free atoms' orbitals, made orthogonal by Löwdin's method, and our own script averages over energy, so counts and shares are approximate.", "A shell's centre is the mean energy of the middle 80% of its filled states, over all its element's atoms, and its marks are the means around their 10% and 90% points. Its count includes its share of the bonds, so a formally empty shell has one too.", "Energies are from the valence-band top, and states are counted down to −12 eV, or −17 for Ge 4s, Ge 4p and Se 4p. A shell may have gaps between its marks, so its centre is a mean and needn't be a level. Weight in a distant band can pull a mark far out, and the centre too.", "The shares of the highest filled and the lowest empty state are means over any states that are degenerate with them. Those within 0.3 eV can differ, since a flatter band nearby can outweigh that state.", "The rest of the states lies in shells that aren't named, such as most elements' outer s, or in no orbital, as between the atoms. Most metals' empty p shells aren't projected on, so their neighbours' counts and shares take in part of that weight.", "These states are calculated without spin–orbit coupling, which would split Ir 5d and Se 4p."], "caution": "The crystal's structure or ground state is in some doubt; see the notes after the results.", "structure": {"cell": {"a": 7.665, "b": 3.703, "c": 12.342, "beta": 102.93}, "sites": [["Ge", "2m", 0.1674, 0, 0.3343], ["Ir", "2m", 0.2545, 0, 0.1553], ["Ir", "2n", 0.248, 0.5, 0.844], ["Se", "2m", 0.1626, 0, 0.7049], ["Se", "2m", 0.3357, 0, 0.9733], ["Se", "2n", 0.0459, 0.5, 0.1067], ["Se", "2n", 0.2415, 0.5, 0.4586], ["Se", "2n", 0.4719, 0.5, 0.2308]], "relaxed_in": "r²SCAN+rVV10", "starting_structure": "a guess, made by putting other elements into another crystal's structure, and relaxing or resizing it with learned potentials"}, "values": {"filled_shells": {"Ge 4s": {"electrons_per_atom": 1.4, "centre_eV": -8.82, "lower_mark_eV": -13.8, "upper_mark_eV": -4.5}, "Ge 4p": {"electrons_per_atom": 2.3, "centre_eV": null, "lower_mark_eV": null, "upper_mark_eV": -1.5}, "Ir 5d": {"electrons_per_atom": 7.7, "centre_eV": -3.04, "lower_mark_eV": -5.8, "upper_mark_eV": -1.1}, "Se 4p": {"electrons_per_atom": 4.2, "centre_eV": -3.64, "lower_mark_eV": -6.9, "upper_mark_eV": -0.7}}, "shares_within_0.3_eV_of_the_valence_band_top_percent": {"Se 4p": 78, "Ir 5d": 15, "Ge 4p": 2, "the rest": 4}, "shares_within_0.3_eV_of_the_conduction_band_bottom_percent": {"Se 4p": 48, "Ir 5d": 38, "Ge 4p": 1, "the rest": 13}, "shares_of_the_highest_filled_state_percent": {"Se 4p": 94, "Ir 5d": 3, "the rest": 3}, "shares_of_the_lowest_empty_state_percent": {"Se 4p": 45, "Ir 5d": 40, "the rest": 15}}, "ground_state": {"method": "r²SCAN+rVV10", "program": "our DFT code", "energy_above_hull_meV_per_atom": 0, "magnetic_order": "none"}, "notes_on_the_results": {"notes": ["Part of Ge 4p lies far down, among the s bands, which pull its lower mark down to −13.0 eV, and can pull its centre too, which comes out at −4.64 eV, so neither is given as a value.", "The remaining notes are on the crystal's structure and ground state.", "At its size, the gap in r²SCAN+rVV10 is typically 20 to 40% too narrow, by our tests, and can be under half the real one."]}, "run_times": {"this_property": ["Our DFT code, r²SCAN+rVV10 single point with density of states (16 atoms, 96 k-points, 600-point k-mesh for the density of states): 56 s on 16 vCPUs (AMD EPYC)."]}}